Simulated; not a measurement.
{"material": "P4/nmm LaOF(100) on F-43m InSb(110)", "family": "junctions of semiconductors and insulators", "design": {"substrate": "InSb", "film": "LaOF", "fit": 1}, "method": "One abrupt interface between two stoichiometric slabs in vacuum, at 0 K, with the film strained to the substrate. Indices are on the axes of each space group's standard setting. Each crystal was relaxed beforehand in r²SCAN+rVV10 in VASP. The learned potential PET-MAD ranked its faces and endings, and with D3 chose the arrangement, and but for magnetic metals and some other magnets set the film's thinning and inner displacements and each slab's far face, which DFT holds as they are. r²SCAN+rVV10 in our DFT code (PAW, 480 eV, dipole correction) relaxed up to 6 Å on each side of the interface, and the same atoms of each slab alone, for up to three pairs of endings. The values are those of the pair with the highest work of separation less the cost of its two cuts, which is the potential's less what the bare slabs gain in DFT. Band edges are those of the unstrained bulk crystals in HSE06, plus any spin–orbit shift from r²SCAN in VASP, lined up by the atoms' potentials in each slab's middle, and followed to the interface along any field there.", "check_against_measurements": {"summary": "The valence offsets were compared with published measurements on 103 pairs, whatever face was measured, and the conduction offsets on 40, many of them derived from measured gaps. They were 0.91 and 0.93 eV off (root mean square). Half of the valence offsets were within 0.38 eV, but 19 missed by over 1 eV, and the worst by 3.9 eV. Sorted afterwards, those with a face that is said to be made neutral by a partly filled plane, or with a warning of a field, did no better than predicting no change, and those with a gap of over 6 eV were about 1.2 eV off. The work and the dipole are unchecked. About a fifth of the library was added after this comparison: most of its magnets, ordered alloys and semimetals, every crystal of over 24 atoms, and those with Pr, Nd or a noble gas.", "properties": {"valence offset": {"bar": "missed, with a mean error in a change of 0.92 eV, against a bar of 0.35 and 1.76 for predicting no change", "least_change_taken_as_resolved": "0.95 eV"}, "conduction offset": {"bar": "missed, with a mean error in a change of 0.70 eV, against a bar of 0.35 and 1.42 for predicting no change", "least_change_taken_as_resolved": "0.95 eV"}}}, "known_limit": "Our DFT code often warns that a k-mesh, which is shifted off Γ, lacks the crystal's symmetry. For 107 bulk crystals with that warning, the HSE06 gaps were within 0.1 eV of VASP's. Its effect on the slabs is untested.", "warnings": ["Nothing tests how far the two crystals would react in time, or whether this interface could be grown. Other faces, endings or oxygen contents can give very different values."], "caution": "Some of these results are doubtful; see the notes after them.", "substrate": {"formula": "InSb", "space_group": "F-43m", "lattice_lengths_A": [6.528, 6.528, 6.528], "face": "(110)", "cells_in_the_ending": 1, "outer_planes_before_relaxing": "InSb, InSb at 2.3 Å", "on_the_relaxed_bare_face": "each element's outermost atom lies at a depth of 0.0 Å for Sb and 0.8 Å for In", "hse06_gap_eV": 0.09, "r2scan_rvv10_gap_without_spin_orbit_coupling_eV": 0.09, "spin_orbit_coupling_included": true, "bare_ionisation_energy_eV": 4.59, "bare_electron_affinity_eV": 4.5}, "film": {"formula": "LaOF", "space_group": "P4/nmm", "lattice_lengths_A": [4.059, 4.059, 5.797], "face": "(100)", "cells_in_the_ending": 1, "outer_planes_before_relaxing": "LaOF, LaOF at 2.0 Å", "on_the_relaxed_bare_face": "each element's outermost atom lies at a depth of 0.0 Å for O, 0.1 Å for F and 0.1 Å for La", "note": "The lattice lengths are the unstrained crystal's, and the bare levels the strained film's.", "hse06_gap_eV": 6.39, "r2scan_rvv10_gap_without_spin_orbit_coupling_eV": 5.02, "spin_orbit_coupling_included": true, "bare_ionisation_energy_eV": 5.75, "bare_electron_affinity_eV": -0.64}, "fit": "4 cells of LaOF(100) on 3 of InSb(110), with [010] along [1-1-2], in 90.4 Å² and 168 atoms; the film is strained by −1.5% and −2.5% in the plane and +2.0% along its normal", "values": {"valence_offset_eV": -2.68, "conduction_offset_eV": 3.63, "work_of_separation_J_per_m2": 0.4, "shortest_distance_across_A": 2.1, "interface_dipole_eV": -1.52, "alignment": "straddling (type I), with the lower conduction edge in InSb and the higher valence edge in InSb"}, "standard_errors": {}, "definitions": {"valence_offset_eV": "The film's valence edge less the substrate's.", "conduction_offset_eV": "The film's conduction edge less the substrate's.", "work_of_separation_J_per_m2": "The energy to part the interface into two relaxed slabs, with the film still strained.", "shortest_distance_across_A": "The shortest distance between an atom of the substrate and one of the film.", "interface_dipole_eV": "How far joining raises the film's levels against the substrate's, from where a common vacuum level puts them."}, "search": ["the learned potential PET-MAD, with D3's dispersion, relaxed 32 placings, and has a work of separation of 0.45 J/m² for this one", "InSb ends, before relaxing and in one cell of its face, in InSb, InSb at 2.3 Å", "LaOF ends, before relaxing and in one cell of its face, in LaOF, LaOF at 2.0 Å"], "other_endings": [], "bonding": "shortest distance across 2.10 Å (O–In, the film's atom first); contacts within 1.17 times their covalent radii and 0.7 Å of both atoms' shortest: O–In 1.1 per nm² at 2.10 Å, La–Sb 3.3 per nm² at 3.39–3.82 Å, La–In 1.1 per nm² at 3.82 Å", "structure": {"cell_A": [[4.616, 6.528, 0.0], [-9.231, 6.528, 0.0], [0.0, 0.0, 53.76]], "symbols": "In Sb In Sb In Sb In Sb In Sb In Sb In Sb In Sb In Sb In Sb In Sb In Sb In Sb In Sb In Sb In Sb In Sb In Sb In Sb In Sb In Sb In Sb In Sb In Sb In Sb In Sb In Sb In Sb In Sb In Sb La O F La O F La O F La O F La O F La O F La O F La O F La O F La O F La O F La O F La O F La O F La O F La O F La O F La O F La O F La O F La O F La O F La O F La O F La O F La O F La O F La O F La O F La O F La O F La O F La O F La O F La O F La O F", "substrate_atoms": 60, "positions_from_the_learned_potential_A": [[-2.31, 10.26, 7.38], [-4.62, 11.63, 6.56], [-4.61, 6.47, 9.06], [-2.3, 8.11, 9.16], [-2.31, 9.79, 11.43], [-4.62, 11.42, 11.43], [-4.62, 6.53, 13.74], [-2.31, 8.16, 13.74], [-2.31, 9.79, 16.05], [-4.62, 11.42, 16.05], [-4.62, 6.53, 18.36], [-2.31, 8.16, 18.36], [-2.31, 9.79, 20.66], [-4.62, 11.42, 20.66], [-4.62, 6.53, 22.97], [-2.31, 8.16, 22.97], [-2.3, 9.71, 25.31], [-4.61, 11.32, 25.2], [-4.64, 7.02, 26.89], [-2.34, 8.33, 27.76], [2.3, 3.73, 7.38], [0.0, 5.1, 6.56], [-4.61, 13.0, 9.06], [-6.92, 8.11, 9.16], [2.31, 3.26, 11.43], [-0.0, 4.9, 11.43], [0.0, 0.0, 13.74], [-6.92, 8.16, 13.74], [-6.92, 9.79, 16.05], [-0.0, 4.9, 16.05], [0.0, 0.0, 18.36], [-6.92, 8.16, 18.36], [2.31, 3.26, 20.66], [-0.0, 4.9, 20.66], [0.0, 0.0, 22.97], [-6.92, 8.16, 22.97], [2.24, 3.24, 25.34], [0.01, 4.99, 25.38], [0.01, 0.39, 26.97], [-6.94, 8.3, 27.82], [-2.31, 3.73, 7.38], [-4.62, 5.1, 6.56], [0.01, 6.47, 9.06], [2.31, 8.11, 9.16], [-2.31, 3.26, 11.43], [-4.62, 4.9, 11.43], [0.0, 6.53, 13.74], [-2.31, 1.63, 13.74], [-2.31, 3.26, 16.05], [-4.62, 4.9, 16.05], [0.0, 6.53, 18.36], [2.31, 8.16, 18.36], [-2.31, 3.26, 20.66], [-4.62, 4.9, 20.66], [0.0, 6.53, 22.97], [-2.31, 1.63, 22.97], [-2.22, 3.28, 25.25], [-4.61, 4.82, 25.21], [-0.04, 6.65, 27.76], [-2.26, 1.83, 27.64], [-2.53, 10.28, 47.11], [-4.64, 9.32, 47.2], [-2.39, 7.74, 47.09], [-1.08, 6.81, 45.2], [-3.5, 10.97, 45.15], [-1.24, 9.37, 45.12], [-2.56, 10.3, 43.04], [-4.73, 9.39, 43.07], [-2.39, 7.74, 43.07], [-1.1, 6.81, 40.99], [-3.54, 11.0, 40.99], [-1.25, 9.38, 41.0], [-2.56, 10.31, 38.93], [-4.73, 9.4, 38.93], [-2.4, 7.75, 38.92], [-1.1, 6.81, 36.85], [-3.54, 11.0, 36.85], [-1.25, 9.38, 36.86], [-2.56, 10.31, 34.81], [-4.73, 9.38, 34.81], [-2.39, 7.73, 34.78], [-1.16, 6.85, 32.78], [-3.52, 10.98, 32.76], [-1.22, 9.41, 32.76], [-2.53, 10.29, 30.75], [-4.64, 9.35, 30.75], [-2.39, 7.7, 30.91], [2.09, 7.02, 47.11], [-0.02, 6.06, 47.2], [2.22, 4.48, 47.09], [-5.7, 10.07, 45.2], [1.11, 7.7, 45.15], [3.37, 6.11, 45.12], [2.06, 7.03, 43.04], [-0.12, 6.13, 43.07], [2.22, 4.47, 43.07], [-5.71, 10.08, 40.99], [1.08, 7.73, 40.99], [3.36, 6.12, 41.0], [2.06, 7.05, 38.93], [-0.11, 6.13, 38.93], [2.22, 4.48, 38.92], [-5.71, 10.08, 36.85], [1.08, 7.73, 36.85], [3.36, 6.12, 36.86], [2.06, 7.03, 34.77], [-0.13, 6.13, 34.8], [2.2, 4.48, 34.79], [-5.69, 10.07, 32.69], [1.01, 7.6, 32.62], [3.39, 6.16, 32.76], [2.15, 6.99, 30.69], [0.14, 5.92, 29.72], [2.08, 4.56, 31.03], [-4.83, 7.02, 47.11], [-6.94, 6.06, 47.2], [-4.7, 4.48, 47.09], [-3.39, 3.54, 45.2], [-5.81, 7.7, 45.15], [-3.55, 6.11, 45.12], [-4.86, 7.03, 43.04], [-7.04, 6.13, 43.07], [-4.7, 4.47, 43.07], [-3.41, 3.55, 40.99], [-5.85, 7.73, 40.99], [-3.56, 6.12, 41.0], [-4.86, 7.05, 38.93], [-7.04, 6.13, 38.93], [-4.71, 4.48, 38.92], [-3.41, 3.55, 36.85], [-5.85, 7.73, 36.85], [-3.56, 6.12, 36.86], [-4.88, 7.02, 34.8], [-7.04, 6.13, 34.8], [-4.7, 4.47, 34.83], [-3.38, 3.55, 32.61], [-5.82, 7.71, 32.72], [-3.59, 6.08, 32.77], [-4.87, 7.06, 30.72], [-6.94, 6.04, 30.73], [-4.68, 4.49, 30.73], [-0.22, 3.75, 47.11], [-2.33, 2.79, 47.2], [-0.09, 1.21, 47.09], [-8.01, 6.81, 45.2], [-1.19, 4.44, 45.15], [1.07, 2.84, 45.12], [-0.25, 3.77, 43.04], [-2.43, 2.86, 43.07], [-0.09, 1.21, 43.07], [-8.02, 6.81, 40.99], [-1.23, 4.47, 40.99], [1.05, 2.85, 41.0], [-0.25, 3.78, 38.93], [-2.42, 2.87, 38.93], [-0.09, 1.22, 38.92], [-8.02, 6.81, 36.85], [-1.23, 4.47, 36.85], [1.05, 2.85, 36.86], [-0.24, 3.76, 34.75], [-2.41, 2.86, 34.71], [-0.1, 1.22, 34.82], [-8.0, 6.8, 32.64], [-1.1, 4.57, 32.58], [1.01, 2.79, 32.72], [-0.21, 3.67, 30.59], [-2.25, 2.75, 30.86], [-0.09, 1.15, 30.7]], "relaxed_positions_A": [[-2.31, 10.26, 7.38], [-4.62, 11.63, 6.56], [-4.61, 6.47, 9.06], [-2.3, 8.11, 9.16], [-2.31, 9.79, 11.43], [-4.62, 11.42, 11.43], [-4.62, 6.53, 13.74], [-2.31, 8.16, 13.74], [-2.31, 9.79, 16.05], [-4.62, 11.42, 16.05], [-4.62, 6.53, 18.36], [-2.31, 8.16, 18.36], [-2.31, 9.79, 20.66], [-4.62, 11.42, 20.66], [-4.62, 6.53, 22.97], [-2.31, 8.16, 22.97], [-2.3, 9.72, 25.31], [-4.62, 11.33, 25.22], [-4.65, 7.02, 26.94], [-2.33, 8.36, 27.76], [2.3, 3.73, 7.38], [0.0, 5.1, 6.56], [-4.61, 13.0, 9.06], [-6.92, 8.11, 9.16], [2.31, 3.26, 11.43], [0.0, 4.9, 11.43], [0.0, 0.0, 13.74], [-6.92, 8.16, 13.74], [-6.92, 9.79, 16.05], [0.0, 4.9, 16.05], [0.0, 0.0, 18.36], [-6.92, 8.16, 18.36], [2.31, 3.26, 20.66], [0.0, 4.9, 20.66], [0.0, 0.0, 22.97], [-6.92, 8.16, 22.97], [2.24, 3.24, 25.34], [0.02, 5.01, 25.4], [0.03, 0.43, 27.0], [-6.95, 8.37, 27.85], [-2.31, 3.73, 7.38], [-4.62, 5.1, 6.56], [0.01, 6.47, 9.06], [2.31, 8.11, 9.16], [-2.31, 3.26, 11.43], [-4.62, 4.9, 11.43], [0.0, 6.53, 13.74], [-2.31, 1.63, 13.74], [-2.31, 3.26, 16.05], [-4.62, 4.9, 16.05], [0.0, 6.53, 18.36], [2.31, 8.16, 18.36], [-2.31, 3.26, 20.66], [-4.62, 4.9, 20.66], [0.0, 6.53, 22.97], [-2.31, 1.63, 22.97], [-2.21, 3.29, 25.24], [-4.6, 4.83, 25.23], [-0.02, 6.7, 27.76], [-2.26, 1.88, 27.65], [-2.54, 10.28, 47.11], [-4.65, 9.32, 47.2], [-2.41, 7.75, 47.09], [-1.1, 6.81, 45.2], [-3.52, 10.97, 45.16], [-1.26, 9.37, 45.12], [-2.57, 10.3, 43.04], [-4.75, 9.39, 43.07], [-2.41, 7.74, 43.07], [-1.12, 6.82, 40.99], [-3.56, 11.0, 41.0], [-1.27, 9.38, 41.0], [-2.57, 10.31, 38.93], [-4.75, 9.4, 38.93], [-2.42, 7.75, 38.92], [-1.12, 6.82, 36.85], [-3.56, 11.0, 36.86], [-1.27, 9.38, 36.86], [-2.56, 10.31, 34.81], [-4.74, 9.38, 34.81], [-2.4, 7.73, 34.78], [-1.18, 6.86, 32.8], [-3.52, 10.97, 32.74], [-1.22, 9.41, 32.77], [-2.53, 10.27, 30.76], [-4.63, 9.33, 30.74], [-2.38, 7.68, 30.91], [2.07, 7.02, 47.11], [-0.04, 6.06, 47.2], [2.2, 4.48, 47.09], [-5.71, 10.07, 45.2], [1.1, 7.71, 45.16], [3.36, 6.11, 45.12], [2.04, 7.04, 43.04], [-0.13, 6.13, 43.07], [2.2, 4.48, 43.07], [-5.73, 10.08, 40.99], [1.06, 7.74, 41.0], [3.35, 6.12, 41.0], [2.04, 7.05, 38.93], [-0.13, 6.13, 38.93], [2.2, 4.48, 38.92], [-5.73, 10.08, 36.85], [1.06, 7.74, 36.86], [3.35, 6.12, 36.86], [2.06, 7.02, 34.79], [-0.14, 6.12, 34.81], [2.19, 4.48, 34.78], [-5.7, 10.07, 32.68], [1.0, 7.6, 32.63], [3.38, 6.15, 32.76], [2.14, 6.99, 30.72], [0.15, 5.92, 29.7], [2.08, 4.54, 31.01], [-4.85, 7.02, 47.11], [-6.96, 6.06, 47.2], [-4.72, 4.48, 47.09], [-3.41, 3.55, 45.2], [-5.83, 7.71, 45.16], [-3.57, 6.11, 45.12], [-4.88, 7.04, 43.04], [-7.06, 6.13, 43.07], [-4.72, 4.48, 43.07], [-3.42, 3.55, 40.99], [-5.86, 7.74, 41.0], [-3.58, 6.12, 41.0], [-4.88, 7.05, 38.93], [-7.05, 6.13, 38.93], [-4.72, 4.48, 38.92], [-3.42, 3.55, 36.85], [-5.86, 7.74, 36.86], [-3.58, 6.12, 36.86], [-4.89, 7.02, 34.82], [-7.06, 6.13, 34.79], [-4.71, 4.47, 34.83], [-3.39, 3.55, 32.62], [-5.83, 7.7, 32.72], [-3.59, 6.07, 32.79], [-4.86, 7.04, 30.76], [-6.94, 6.03, 30.71], [-4.68, 4.49, 30.73], [-0.24, 3.76, 47.11], [-2.35, 2.8, 47.2], [-0.1, 1.22, 47.09], [-8.02, 6.81, 45.2], [-1.21, 4.44, 45.16], [1.05, 2.85, 45.12], [-0.26, 3.77, 43.04], [-2.44, 2.87, 43.07], [-0.1, 1.21, 43.07], [-8.04, 6.82, 40.99], [-1.25, 4.47, 41.0], [1.04, 2.86, 41.0], [-0.26, 3.79, 38.93], [-2.44, 2.87, 38.93], [-0.11, 1.22, 38.92], [-8.04, 6.82, 36.85], [-1.25, 4.47, 36.86], [1.04, 2.86, 36.86], [-0.24, 3.76, 34.77], [-2.42, 2.86, 34.72], [-0.11, 1.22, 34.82], [-8.02, 6.8, 32.64], [-1.12, 4.57, 32.57], [1.0, 2.79, 32.72], [-0.23, 3.68, 30.61], [-2.27, 2.74, 30.84], [-0.1, 1.16, 30.67]], "largest_force_eV_per_A": 0.01}, "notes_on_the_results": {"warnings": ["r²SCAN inverts InSb's bands, at least with spin–orbit coupling, so its shifts are those of its p and s levels at Γ, which were told apart once beforehand. Its edges are less sure for that.", "In the slab of LaOF, the elements' potentials have shifted from the bulk's by amounts that differ by 0.27 eV, and their mean places its edges."]}, "run_times": ["structure search with the learned potential PET-MAD and D3 (168 atoms): 192 s on 16 vCPUs (Intel Xeon).", "r²SCAN+rVV10 potentials and edges of a bulk crystal in our DFT code, 2 runs (2 to 6 atoms): 4 to 5 s each on 16 vCPUs (AMD EPYC).", "HSE06 band edges of a bulk crystal in our DFT code, 2 runs (2 to 6 atoms): 6 to 8 s each on 16 vCPUs (AMD EPYC).", "r²SCAN+rVV10 relaxation of a slab in our DFT code, 3 runs (60 to 168 atoms): 85 to 739 s each on 16 vCPUs (Intel Xeon).", "r²SCAN+rVV10 single point of a slab in our DFT code, 3 runs (60 to 168 atoms): 38 to 663 s each on 16 vCPUs (AMD EPYC, Intel Xeon)."]}